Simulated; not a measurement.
{"series": "Pairs of S on a site of Si with a defect on a site of Si in silicon, at the charge -1", "what_changes": "the partner", "about": "These values are gathered from the members' own records, and the series may have further members that aren't given here. A pair of members is compared in the methods that have both. The methods disagree on it if two put it in opposite orders, each by more than any stated margin, and it's otherwise too close to tell if one is within that margin. Signs are counted likewise. A percentage is null where the mean size is within the margin. Agreement between methods doesn't show that they're right.", "quantities": [{"quantity": "the relaxation volume with the Fermi level tied to the valence band's edge, in Å³", "methods_and_checks": ["Plane-wave PAW DFT, from supercells' stresses, with each method on its own lattice. Against measurements, and as a share of their mean size, HSE06 missed the volumes of 12 dopants in Si, Ge, GaAs and diamond by 20% on average, the pressure shifts of 16 levels in Si, Ge, GaAs and InP by 19%, and the traceless dipoles of 6 defects in Si and diamond by 26%, with every clear sign right. Most of those levels' shifts are largely the band's own. No other host was checked, and so no oxide or nitride."], "members": [{"member": "Au on a site of Si", "HSE06": 1.9, "DD-r²SCAN": 2.0, "r²SCAN": 2.0}, {"member": "a vacancy of Si", "HSE06": -19.1, "DD-r²SCAN": -18.1, "r²SCAN": -18.2}], "agreement": {"margin": 0.7, "all methods": {"on_each_member's_sign": {"agree": 2, "disagree": 0}, "on_each_pair's_order": {"agree": 1, "disagree": 0}}, "DD-r²SCAN against HSE06": {"on_each_member's_sign": {"agree": 2, "disagree": 0}, "on_each_pair's_order": {"agree": 1, "disagree": 0}, "mean_difference": 0.55, "mean_absolute_difference_as_percent_of_the_mean_size": 5.2, "mean_absolute_difference_in_changes_between_members_as_percent_of_their_mean_size": 4.3}, "r²SCAN against HSE06": {"on_each_member's_sign": {"agree": 2, "disagree": 0}, "on_each_pair's_order": {"agree": 1, "disagree": 0}, "mean_difference": 0.5, "mean_absolute_difference_as_percent_of_the_mean_size": 4.8, "mean_absolute_difference_in_changes_between_members_as_percent_of_their_mean_size": 3.8}}}]}